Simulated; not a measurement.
{"material": "I4₁/amd TiO₂(112) on I4mm BaSrTi₂O₆(110) [perovskite (100)]", "family": "junctions of semiconductors and insulators", "design": {"substrate": "BaSrTi2O6", "film": "TiO2 I4_1/amd", "fit": 1}, "method": "One abrupt interface between two stoichiometric slabs in vacuum, at 0 K, with the film strained to the substrate. Indices are on the axes of each space group's standard setting. Each crystal was relaxed beforehand in r²SCAN+rVV10 in VASP. The learned potential PET-MAD ranked its faces and endings, and with D3 chose the arrangement, and but for magnetic metals and some other magnets set the film's thinning and inner displacements and each slab's far face, which DFT holds as they are. r²SCAN+rVV10 in our DFT code (PAW, 480 eV, dipole correction) relaxed up to 6 Å on each side of the interface, and the same atoms of each slab alone, for up to three pairs of endings. The values are those of the pair with the highest work of separation less the cost of its two cuts, which is the potential's less what the bare slabs gain in DFT. Band edges are those of the unstrained bulk crystals in HSE06, plus any spin–orbit shift from r²SCAN in VASP, lined up by the atoms' potentials in each slab's middle, and followed to the interface along any field there.", "check_against_measurements": {"summary": "The valence offsets were compared with published measurements on 103 pairs, whatever face was measured, and the conduction offsets on 40, many of them derived from measured gaps. They were 0.91 and 0.93 eV off (root mean square). Half of the valence offsets were within 0.38 eV, but 19 missed by over 1 eV, and the worst by 3.9 eV. Sorted afterwards, those with a face that is said to be made neutral by a partly filled plane, or with a warning of a field, did no better than predicting no change, and those with a gap of over 6 eV were about 1.2 eV off. The work and the dipole are unchecked. About a fifth of the library was added after this comparison: most of its magnets, ordered alloys and semimetals, every crystal of over 24 atoms, and those with Pr, Nd or a noble gas.", "properties": {"valence offset": {"bar": "missed, with a mean error in a change of 0.92 eV, against a bar of 0.35 and 1.76 for predicting no change", "least_change_taken_as_resolved": "0.95 eV"}, "conduction offset": {"bar": "missed, with a mean error in a change of 0.70 eV, against a bar of 0.35 and 1.42 for predicting no change", "least_change_taken_as_resolved": "0.95 eV"}}}, "known_limit": "Our DFT code often warns that a k-mesh, which is shifted off Γ, lacks the crystal's symmetry. For 107 bulk crystals with that warning, the HSE06 gaps were within 0.1 eV of VASP's. Its effect on the slabs is untested.", "warnings": ["BaSrTi₂O₆ is a small ordered cell, which stands for a crystal whose mixed atoms are usually disordered. Its gap and band edges may differ from a random one's by a few tenths of an eV.", "Nothing tests how far the two crystals would react in time, or whether this interface could be grown. Other faces, endings or oxygen contents can give very different values."], "caution": "Some of these results are doubtful; see the notes after them.", "substrate": {"formula": "BaSrTi2O6", "space_group": "I4mm", "lattice_lengths_A": [5.577, 5.577, 7.928], "face": "(110)", "cells_in_the_ending": 1, "outer_planes_before_relaxing": "Ti₂O₄, BaSrO₂ at 2.0 Å", "on_the_relaxed_bare_face": "each element's outermost atom lies at a depth of 0.0 Å for O, 0.1 Å for Ti, 1.8 Å for Sr and 1.9 Å for Ba", "hse06_gap_eV": 3.31, "r2scan_rvv10_gap_without_spin_orbit_coupling_eV": 2.23, "spin_orbit_coupling_included": true, "bare_ionisation_energy_eV": 7.32, "bare_electron_affinity_eV": 4.01}, "film": {"formula": "TiO2", "space_group": "I4_1/amd", "lattice_lengths_A": [3.785, 3.785, 9.516], "face": "(112)", "cells_in_the_ending": 1, "outer_planes_before_relaxing": "O₂, Ti₂ at 1.0 Å, O₂ at 1.9 Å, O₂ at 2.3 Å", "on_the_relaxed_bare_face": "each element's outermost atom lies at a depth of 0.0 Å for O and 1.0 Å for Ti", "note": "The lattice lengths are the unstrained crystal's, and the bare levels the strained film's.", "hse06_gap_eV": 3.59, "r2scan_rvv10_gap_without_spin_orbit_coupling_eV": 2.48, "spin_orbit_coupling_included": false, "bare_ionisation_energy_eV": 8.84, "bare_electron_affinity_eV": 5.24}, "fit": "1 cell of TiO₂(112) on 1 of BaSrTi₂O₆(110), with [11-1] along [1-11], in 31.3 Å² and 98 atoms; the film is strained by +4.5% and +2.4% in the plane and −3.9% along its normal", "values": {"valence_offset_eV": -0.29, "conduction_offset_eV": -0.0, "work_of_separation_J_per_m2": 1.59, "shortest_distance_across_A": 1.84, "interface_dipole_eV": 1.23, "alignment": "between types I and II, as the two conduction edges are nearly level"}, "standard_errors": {}, "definitions": {"valence_offset_eV": "The film's valence edge less the substrate's.", "conduction_offset_eV": "The film's conduction edge less the substrate's.", "work_of_separation_J_per_m2": "The energy to part the interface into two relaxed slabs, with the film still strained.", "shortest_distance_across_A": "The shortest distance between an atom of the substrate and one of the film.", "interface_dipole_eV": "How far joining raises the film's levels against the substrate's, from where a common vacuum level puts them."}, "search": ["the learned potential PET-MAD, with D3's dispersion, relaxed 32 placings of 2 pairs of endings, and has a work of separation of 1.69 J/m² for this one", "BaSrTi₂O₆ ends, before relaxing and in one cell of its face, in Ti₂O₄, BaSrO₂ at 2.0 Å", "TiO₂ ends, before relaxing and in one cell of its face, in O₂, Ti₂ at 1.0 Å, O₂ at 1.9 Å, O₂ at 2.3 Å", "BaSrTi₂O₆'s indices are on its ordered cell's axes, and its (110) is the (100) face of its parent perovskite"], "other_endings": ["in the same DFT with BaSrTi₂O₆ ending in BaSrO₂, Ti₂O₄ at 2.0 Å, which ranks 0.93 J/m² behind: valence offset −3.22 eV, conduction offset −2.94 eV, dipole +1.44 eV and work of separation 0.67 J/m², with a bare ionisation energy of 4.17 eV for BaSrTi₂O₆ and O–Sr nearest across (its joined cell's furthest atom, of Sr, moved 0.23 Å; less sure, for a field in a slab and charge in r²SCAN's own bands)"], "bonding": "shortest distance across 1.84 Å (O–Ti, the film's atom first); contacts within 1.17 times their covalent radii and 0.7 Å of both atoms' shortest: O–Ti 6.4 per nm² at 1.84 Å, Ti–O 6.4 per nm² at 1.95–1.97 Å", "structure": {"cell_A": [[5.592, 0.0, 0.0], [-0.029, 5.591, 0.0], [0.0, 0.0, 50.4]], "symbols": "Ba Sr O O O Ti Ti O O O Ba Sr O O O Ti Ti O O O Ba Sr O O O Ti Ti O O O Ba Sr O O O Ti Ti O O O Ba Sr O O O Ti Ti O O O O O Ti Ti O O O O Ti Ti O O O O Ti Ti O O O O Ti Ti O O O O Ti Ti O O O O Ti Ti O O O O Ti Ti O O O O Ti Ti O O", "substrate_atoms": 50, "positions_from_the_learned_potential_A": [[2.77, 2.82, 7.01], [0.0, 0.01, 7.29], [2.72, 0.03, 7.02], [5.54, 2.87, 7.02], [1.34, 4.23, 8.96], [2.79, 0.01, 8.91], [-0.01, 2.8, 8.91], [4.12, 4.24, 8.94], [1.35, 1.45, 8.94], [4.15, 1.43, 8.93], [5.57, 0.02, 10.97], [2.78, 2.81, 10.97], [5.51, 2.84, 10.94], [2.75, 0.06, 10.94], [4.13, 1.45, 12.9], [-0.01, 2.79, 12.9], [2.77, 5.59, 12.9], [1.33, 1.46, 12.9], [4.11, 4.25, 12.9], [1.32, 4.25, 12.91], [2.76, 2.82, 14.87], [5.58, 0.01, 14.87], [2.74, 0.05, 14.87], [5.53, 2.85, 14.87], [1.32, 4.25, 16.84], [2.77, 5.59, 16.84], [-0.01, 2.79, 16.84], [4.11, 4.25, 16.84], [1.33, 1.46, 16.84], [4.13, 1.45, 16.85], [5.57, 0.02, 18.82], [2.77, 2.8, 18.82], [5.52, 2.84, 18.82], [2.75, 0.06, 18.82], [4.12, 1.45, 20.74], [0.02, 2.81, 20.78], [2.83, 0.03, 20.78], [1.34, 1.48, 20.74], [4.09, 4.26, 20.82], [1.29, 4.26, 20.83], [2.78, 2.84, 22.74], [0.04, 0.07, 22.75], [2.71, 0.17, 22.75], [5.51, 2.69, 22.76], [1.4, 4.14, 24.6], [2.79, 5.55, 24.71], [-0.0, 2.98, 24.71], [4.24, 4.43, 24.56], [1.0, 1.21, 24.91], [3.79, 1.72, 24.95], [0.23, 4.86, 43.39], [3.03, 3.65, 43.39], [1.76, 4.67, 42.43], [4.56, 3.84, 42.43], [0.89, 3.44, 41.5], [3.67, 5.07, 41.49], [4.36, 2.2, 41.23], [1.57, 0.72, 41.24], [0.47, 2.01, 40.25], [3.27, 0.9, 40.25], [5.05, 0.71, 39.34], [2.24, 2.2, 39.34], [2.93, 5.01, 38.93], [0.14, 3.49, 38.93], [4.68, 4.89, 38.02], [1.89, 3.61, 38.03], [3.65, 3.52, 37.11], [0.85, 4.99, 37.12], [1.59, 2.19, 36.71], [4.39, 0.71, 36.7], [3.35, 2.1, 35.78], [0.56, 0.81, 35.79], [2.32, 0.73, 34.87], [5.11, 2.2, 34.87], [0.23, 4.98, 34.47], [3.03, 3.51, 34.46], [1.99, 4.89, 33.54], [4.79, 3.61, 33.55], [0.96, 3.52, 32.62], [3.75, 4.99, 32.63], [4.49, 2.19, 32.23], [1.7, 0.71, 32.22], [0.66, 2.1, 31.29], [3.46, 0.81, 31.3], [5.22, 0.7, 30.39], [2.42, 2.22, 30.4], [3.1, 5.03, 29.98], [0.31, 3.47, 29.98], [4.94, 4.81, 29.08], [2.14, 3.69, 29.08], [3.82, 3.57, 28.16], [1.02, 4.93, 28.16], [1.97, 2.21, 27.72], [4.77, 0.68, 27.71], [3.72, 1.93, 26.89], [0.92, 0.98, 26.87], [2.65, 0.21, 26.53], [5.45, 2.7, 26.53]], "relaxed_positions_A": [[2.77, 2.82, 7.01], [0.0, 0.01, 7.29], [2.72, 0.03, 7.02], [5.54, 2.87, 7.02], [1.34, 4.23, 8.96], [2.79, 0.01, 8.91], [-0.01, 2.8, 8.91], [4.12, 4.24, 8.94], [1.35, 1.45, 8.94], [4.15, 1.43, 8.93], [5.57, 0.02, 10.97], [2.78, 2.81, 10.97], [5.51, 2.84, 10.94], [2.75, 0.06, 10.94], [4.13, 1.45, 12.9], [-0.01, 2.79, 12.9], [2.77, 5.59, 12.9], [1.33, 1.46, 12.9], [4.11, 4.25, 12.9], [1.32, 4.25, 12.91], [2.76, 2.82, 14.87], [5.58, 0.01, 14.87], [2.74, 0.05, 14.87], [5.53, 2.85, 14.87], [1.32, 4.25, 16.84], [2.77, 5.59, 16.84], [-0.01, 2.79, 16.84], [4.11, 4.25, 16.84], [1.33, 1.46, 16.84], [4.13, 1.45, 16.85], [5.57, 0.02, 18.82], [2.77, 2.8, 18.82], [5.52, 2.84, 18.82], [2.75, 0.06, 18.82], [4.12, 1.45, 20.74], [0.02, 2.81, 20.79], [2.84, 0.04, 20.78], [1.34, 1.48, 20.74], [4.09, 4.26, 20.82], [1.29, 4.26, 20.83], [2.77, 2.84, 22.75], [0.04, 0.07, 22.74], [2.71, 0.17, 22.75], [5.52, 2.68, 22.76], [1.4, 4.14, 24.61], [2.79, 5.54, 24.72], [-0.01, 2.98, 24.72], [4.24, 4.43, 24.56], [0.98, 1.21, 24.92], [3.78, 1.72, 24.96], [0.22, 4.85, 43.41], [3.02, 3.65, 43.41], [1.76, 4.66, 42.44], [4.55, 3.83, 42.44], [0.89, 3.43, 41.51], [3.67, 5.06, 41.51], [4.35, 2.19, 41.25], [1.57, 0.71, 41.25], [0.47, 2.0, 40.27], [3.27, 0.9, 40.27], [5.04, 0.71, 39.36], [2.24, 2.19, 39.35], [2.92, 5.01, 38.94], [0.14, 3.48, 38.94], [4.67, 4.89, 38.04], [1.88, 3.6, 38.05], [3.65, 3.52, 37.12], [0.84, 4.99, 37.13], [1.59, 2.18, 36.72], [4.39, 0.7, 36.72], [3.34, 2.09, 35.79], [0.55, 0.8, 35.8], [2.32, 0.72, 34.88], [5.11, 2.19, 34.89], [0.23, 4.98, 34.48], [3.03, 3.5, 34.47], [1.98, 4.89, 33.55], [4.79, 3.6, 33.56], [0.96, 3.52, 32.64], [3.75, 4.99, 32.64], [4.49, 2.18, 32.24], [1.7, 0.7, 32.23], [0.65, 2.09, 31.31], [3.46, 0.8, 31.32], [5.22, 0.7, 30.4], [2.41, 2.2, 30.4], [3.1, 5.02, 29.99], [0.31, 3.47, 29.99], [4.96, 4.82, 29.09], [2.16, 3.67, 29.09], [3.83, 3.56, 28.17], [1.03, 4.92, 28.16], [1.96, 2.22, 27.71], [4.77, 0.67, 27.71], [3.72, 1.93, 26.9], [0.92, 0.97, 26.87], [2.64, 0.2, 26.53], [5.44, 2.7, 26.54]], "largest_force_eV_per_A": 0.01}, "notes_on_the_results": {"warnings": ["The slab of TiO₂ carries a field, by which its levels are put 0.18 eV lower at the interface than in its middle. The values are less sure for that."]}, "run_times": ["structure search with the learned potential PET-MAD and D3 (98 atoms): 253 s on 16 vCPUs (AMD EPYC).", "r²SCAN+rVV10 potentials and edges of a bulk crystal in our DFT code, 2 runs (6 to 10 atoms): 7 to 10 s each on 16 vCPUs (AMD EPYC, Intel Xeon).", "HSE06 band edges of a bulk crystal in our DFT code, 2 runs (6 to 10 atoms): 8 to 11 s each on 16 vCPUs (AMD EPYC).", "r²SCAN+rVV10 relaxation of a slab in our DFT code, 5 runs (48 to 98 atoms): 43 to 261 s each on 16 vCPUs (AMD EPYC, Intel Xeon).", "r²SCAN+rVV10 single point of a slab in our DFT code, 5 runs (48 to 98 atoms): 15 to 329 s each on 16 vCPUs (AMD EPYC, Intel Xeon)."]}